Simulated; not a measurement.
{"formula": "Ba3AcIr2O9", "space_group": "P6_3/mmc", "property": "magnetic ground state among collinear orders", "method": {"name": "r²SCAN", "program": "dft", "known_error": "On oxides and halides that come out as metals without a U in our tests, it told rightly whether a magnet has a net moment or is an antiferromagnet in 25 of 44, and gave moments to 32 of 38 that have no magnetic order."}, "notes": ["The moments are spins alone, and a site's is that within a sphere whose radius is about 0.4 of its atom's shortest bond.", "A label such as O1 counts that element's sites, in the structure's order.", "The values with spin–orbit coupling rest on a further run, with no atom moved and the spins started along c. All the others leave it out.", "Without a U, r²SCAN can turn an insulating oxide or halide with moments into a metal.", "r²SCAN can give a metal moments that are too large, or that the real one lacks, and can choose the wrong order."], "caution": "Some of these results are doubtful; see the notes after them.", "values": {"magnetic_order": "ferromagnetic", "kind_of_order_is_decided_in_this_method": false, "net_moment_μB_per_formula_unit": 1.0, "magnetisation_T": 0.048, "site_moments_μB": {"Ir": 0.19, "O1": 0.06, "O2": 0.04}, "spin_polarisation_at_fermi_level_percent": -83, "whole_band_gap_of_the_insulating_spin_eV": 0.5, "with_spin_orbit": {"sizes_of_spin_moments_μB": {"Ir": 0.18}, "net_spin_moment_μB_per_formula_unit": 0.92}, "without_it_on_the_same_k_points": {"sizes_of_spin_moments_μB": {"Ir": 0.19}, "net_spin_moment_μB_per_formula_unit": 1.0}, "list_of_orders": [{"order": "parallel spins", "energy_meV_per_magnetic_atom": 0}, {"order": "spins opposed in none of the Ir–Ir pairs at 2.48 Å and all at 6.34 Å", "energy_meV_per_magnetic_atom": 4.9}, {"order": "spins opposed in half of the Ir–Ir pairs at 2.48 Å and half at 6.34 Å", "energy_meV_per_magnetic_atom": 5.4}, {"order": "spins opposed in all of the Ir–Ir pairs at 2.48 Å and none at 6.34 Å", "energy_meV_per_magnetic_atom": 8.1}]}, "structure": {"cell": {"a": 5.951, "c": 15.624}, "sites": [["Ba", "2b", 0, 0, 0.25], ["Ba", "4f", "1/3", "2/3", 0.1164], ["Ac", "2a", 0, 0, 0], ["Ir", "4f", "1/3", "2/3", 0.6706], ["O", "6h", 0.5071, 0.0142, 0.25], ["O", "12k", 0.1784, 0.3568, 0.6003]], "relaxed_in": "r²SCAN", "starting_structure": "a guess, made by putting other elements into another crystal's structure, and relaxing or resizing it with learned potentials"}, "ground_state": {"method": "r²SCAN", "program": "dft", "energy_above_hull_meV_per_atom": 0}, "notes_on_the_results": {"notes": ["By their coarse meshes of k-points, the list's energies can be several meV off.", "The polarisation is averaged over about 0.1 eV, and is negative since it favours the minority spin.", "The magnetic order is undecided, since the lowest states are too close to rank with confidence. One of them has opposed spins and no net moment, and the values are for another.", "This is the lowest state found from 15 collinear starts. The list's distances and energies, per Ir, are from rougher runs with fewer k-points, on the structure relaxed from parallel spins. With the full k-points, and relaxed only where that promised a gain, the best other state lies 3.4 meV per Ir higher. The list leaves out further states, from +11.0 up.", "The Ir ions lie on a symmetry axis and, by a rough count from the net moment, may have their d level partly filled. Uniform strains that split it led to no clearly lower state, but no run started from a Jahn–Teller distortion that alternates from ion to ion. So r²SCAN could have missed a gap that needs such a distortion, or an order of the orbitals or charges.", "It is a half-metal, with its gap in the majority spin. The polarisation's average reaches an edge of that gap, so the polarisation isn't a half-metal's 100% in the other spin, and the crystal may only be near one.", "Spin–orbit coupling takes the ground state's density of states at the Fermi level from 0.34 to 0.45 per eV per atom."]}}